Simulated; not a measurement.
{"series": "On the (100) face of a rock-salt oxide, SiF₄ converts the oxide: a metal atom leaves with F ligands, and the rest of the reagent stays", "what_changes": "the compound", "about": "These values are gathered from the members' own records, and the series may have further members that aren't given here. A pair of members is compared in the methods that have both. The methods disagree on it if two put it in opposite orders, each by more than any stated margin, and it's otherwise too close to tell if one is within that margin. Signs are counted likewise. A percentage is null where the mean size is within the margin. Agreement between methods doesn't show that they're right.", "quantities": [{"quantity": "the energy of the conversion, in eV", "methods_and_checks": ["A model of a step in thermal atomic layer etching. Materials and reagents are varied systematically, so this pair needn't be a known or workable etch. Each value is the energy of its equation's right side less the left, so a large positive one is a very unfavourable step. What isn't in square brackets is a gas. Each gas is the one written molecule, though some would condense or form dimers, as those of Al and Ga do strongly. A conversion counts from the free reagent and the bare surface, so it includes the binding of all that stays. The merely adsorbed reagent may lie far lower, so a negative value doesn't show that the oxide is etched. Plane-wave PAW DFT, with no zero-point terms. Learned potentials proposed the structures, r²SCAN+rVV10 converged them, and any other method is a single point on those. RPBE has no dispersion term, so can put a state that dispersion binds, as it does a large adsorbed molecule, far too high. This sort of step hasn't been checked against measurements on surfaces. With two or more ligands on the atom, one search alone can miss a far lower form. "], "members": [{"member": "CaO", "note": "[surface] + SiF₄ → [converted surface, 2 F] + CaF₂.", "r²SCAN+rVV10": 0.51, "HSE06-D3(BJ)": 0.4, "rev-vdW-DF2": 0.39, "RPBE": 0.1, "ωB97M-V": 0.46}, {"member": "CoO", "note": "[surface] + SiF₄ → [converted surface, 2 F] + CoF₂. HSE06-D3(BJ), RPBE and rev-vdW-DF2 are less sure here.", "r²SCAN+rVV10": 2.47, "HSE06-D3(BJ)": 2.48, "rev-vdW-DF2": 1.9, "RPBE": 1.91}, {"member": "MgO", "note": "[surface] + SiF₄ → [converted surface, 2 F] + MgF₂.", "r²SCAN+rVV10": 2.54, "HSE06-D3(BJ)": 2.48, "rev-vdW-DF2": 2.17, "RPBE": 2.3, "ωB97M-V": 2.36}, {"member": "NiO", "note": "[surface] + SiF₄ → [converted surface, 2 F] + NiF₂. HSE06-D3(BJ) is less sure here.", "r²SCAN+rVV10": 3.23, "HSE06-D3(BJ)": 2.86, "rev-vdW-DF2": 2.67, "RPBE": 2.57, "ωB97M-V": 2.92}], "agreement": {"margin": 0.03, "all methods but RPBE": {"on_each_member's_sign": {"agree": 4, "disagree": 0}, "on_each_pair's_order": {"agree": 5, "disagree": 0, "too_close_to_tell": 1}}, "all methods": {"on_each_member's_sign": {"agree": 4, "disagree": 0}, "on_each_pair's_order": {"agree": 5, "disagree": 0, "too_close_to_tell": 1}}, "HSE06-D3(BJ) against r²SCAN+rVV10": {"on_each_member's_sign": {"agree": 4, "disagree": 0}, "on_each_pair's_order": {"agree": 5, "disagree": 0, "too_close_to_tell": 1}, "mean_difference": -0.133, "mean_absolute_difference_as_percent_of_the_mean_size": 6.3, "mean_absolute_difference_in_changes_between_members_as_percent_of_their_mean_size": 14.5}, "rev-vdW-DF2 against r²SCAN+rVV10": {"on_each_member's_sign": {"agree": 4, "disagree": 0}, "on_each_pair's_order": {"agree": 6, "disagree": 0}, "mean_difference": -0.405, "mean_absolute_difference_as_percent_of_the_mean_size": 18.5, "mean_absolute_difference_in_changes_between_members_as_percent_of_their_mean_size": 18.7}, "ωB97M-V against r²SCAN+rVV10": {"on_each_member's_sign": {"agree": 3, "disagree": 0}, "on_each_pair's_order": {"agree": 3, "disagree": 0}, "mean_difference": -0.18, "mean_absolute_difference_as_percent_of_the_mean_size": 8.6, "mean_absolute_difference_in_changes_between_members_as_percent_of_their_mean_size": 9.6}, "RPBE against r²SCAN+rVV10": {"on_each_member's_sign": {"agree": 4, "disagree": 0}, "on_each_pair's_order": {"agree": 6, "disagree": 0}, "mean_difference": -0.468, "mean_absolute_difference_as_percent_of_the_mean_size": 21.4, "mean_absolute_difference_in_changes_between_members_as_percent_of_their_mean_size": 17.1}}}]}